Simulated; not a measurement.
{"property": "how strain changes a point defect's energies", "host": "orthorhombic Si2N2O", "formula": "Si2N2O", "defect": "Al on a site of Si paired with a vacancy of N", "symbol": "Al_Si–v_N", "method": "Plane-wave PAW DFT, in a supercell of 160 sites with one k-point away from Γ, Gaussian smearing of 0.01 eV and no symmetry, at 0 K and without vibrations, dispersion or spin–orbit coupling. Each charge starts from its own lowest site, structure and spin, which a search of many sites, rebonded shapes and random moves had found in r²SCAN and HSE06, without strain and with an older build. HSE06 relaxed the atoms to 0.005 eV/Å without strain, and to 0.01 at each strain of the series. DD-r²SCAN and r²SCAN each moved the atoms again, without strain. Each method has its own lattice and elastic constants, and its cutoff's middle is 510 eV in HSE06, 570 eV in DD-r²SCAN and 570 eV in r²SCAN. DD-r²SCAN is a dielectric-dependent global hybrid on r²SCAN, whose 31.1% of exact exchange is the inverse of r²SCAN's optical permittivity. Each relaxed cell was searched for lower electronic states, with an open shell's net spin held. A strained one starts from the unstrained structure and magnetic order, so another form may come lower under strain. Dipoles come from the stress less the perfect supercell's, averaged over the defect's own symmetry. Charged formation energies have Kumagai and Oba's correction, with r²SCAN's static permittivity and its slope in the strain. Their dipoles take the band edge's own slope, in place of the program's estimated offset.", "known_error": "Against measurements, and as a share of their mean size, HSE06 missed the volumes of 12 dopants in Si, Ge, GaAs and diamond by 20% on average, the pressure shifts of 16 levels in Si, Ge, GaAs and InP by 19%, and the traceless dipoles of 6 defects in Si and diamond by 26%, with every clear sign right. Most of those levels' shifts are largely the band's own. No other host was checked, and so no oxide or nitride.", "definitions": "Strain and stress are positive in tension. The conventional cell's a lies along x and its b in the plane of x and y, and tensors are listed as xx, yy, zz, yz, xz and xy. The elastic dipole is minus the formation energy's slope in the strain, with the atoms' chemical potentials fixed. The relaxation volume is that energy's slope in the pressure, where 1 Å³ is 6.24 meV/GPa. It's the crystal's change of volume at a fixed number of sites. An atom's listed neighbours are only its nearest, and may leave out bonds that are over about a tenth longer. So these volumes and the series leave out the new site that a vacancy's atom may take elsewhere, which its formation volume and enthalpy would include. A charged defect's values depend on where its electrons go, and have the Fermi level tied to the valence band's top unless they name the conduction band. Where a strain splits either edge, dipoles and slopes take its mean, while the series takes the highest valence state and the lowest conduction one. Under biaxial strain the crystal is a film on the named plane with a free face, and under uniaxial stress a bar along the named direction with free sides, both by linear elasticity. The values hold only for the printed form and its copies under the host's symmetry. Any form on an unlike site or along an unlike bond wasn't strained, though it can lie close in energy and have slopes of the other sign.", "notes": ["At the charge -2: In the search this pair lay above its separated parts at every Fermi level, so it isn't bound, and would last only while they can't move.", "By the search it can also take the charge +2, at which it wasn't strained.", "All the methods share a supercell and k-point that needn't have the host's symmetry. Where an unpaired electron has nearly equal orbitals to choose from, that can pick one or turn the dipole."], "host_crystal": {"space_group": "Cmc2_1", "a_b_c_Å": {"HSE06": [8.887, 5.506, 4.857], "DD-r²SCAN": [8.832, 5.474, 4.829], "r²SCAN": [8.885, 5.501, 4.856]}, "volume_per_atom_Å3": {"HSE06": 11.88, "DD-r²SCAN": 11.67, "r²SCAN": 11.87}, "bulk_modulus_GPa": {"HSE06": 143, "DD-r²SCAN": 147, "r²SCAN": 134}, "elastic_constants_in_HSE06_GPa": {"C11": 337, "C12": 91, "C13": 59, "C22": 260, "C23": 39, "C33": 337, "C44": 143, "C55": 64, "C66": 80}, "band_gap_eV": {"HSE06": 6.59, "DD-r²SCAN": 8.2, "r²SCAN": 5.63}, "gap_under_pressure_meV_per_GPa": {"HSE06": 57.8, "DD-r²SCAN": 63.2, "r²SCAN": 66.4}, "dipole_to_add_per_unit_charge_for_the_conduction_band_in_HSE06_eV": [11.1, 5.8, 9.1, 0.0, 0.0, 0.0]}, "states": [{"charge": 0, "net_spin_μB": 0, "structure_in_HSE06": {"point_group_within_0.1_Å": "1", "in_words": "One Al has 1 O at 1.67 Å and 2 N at 1.78 Å, and lies 0.27 Å from a site of Si, which in the perfect crystal has 4 neighbours at a mean 1.70 Å. A site of N, which in the perfect crystal has 3 neighbours at a mean 1.72 Å, is empty, with 2 Si at 1.59 to 1.62 Å and 1 Al at 2.00 Å from its middle.", "nearest_atoms_Å": ["Al -0.23 -0.88 0.42", "Si -0.06 1.06 -1.97", "Si 1.09 2.08 0.24", "O -1.83 -0.89 -0.04", "N 0.91 -1.94 -0.45", "N 0.24 -0.49 2.09"]}, "Bader_charges_and_volumes_in_HSE06": "Al +2.48 e and 4.4 Å³; the perfect host's N -2.39 e and 17.4 Å³; the perfect host's O -1.69 e and 17.7 Å³; the perfect host's Si +3.24 e and 3.0 Å³", "elastic_dipole_eV": {"HSE06": [2.6, 0.6, -3.6, -2.2, -2.7, -3.8], "DD-r²SCAN": [2.6, 0.6, -3.8, -2.5, -2.8, -4.1], "r²SCAN": [2.3, 0.2, -3.3, -1.8, -2.6, -3.9]}, "relaxation_volume_Å3": {"HSE06": -0.3, "DD-r²SCAN": -0.4, "r²SCAN": -0.4}, "slopes_of_the_formation_energy": {"meV_per_%_of_biaxial_strain": {"(0 0 1)": {"HSE06": -42, "DD-r²SCAN": -42, "r²SCAN": -33}}, "meV_per_%_of_strain_under_uniaxial_stress": {"[1 0 0]": {"HSE06": -29, "DD-r²SCAN": -30, "r²SCAN": -27}}}}, {"charge": -1, "net_spin_μB": 1, "structure_in_HSE06": {"point_group_within_0.04_Å": "1", "in_words": "One Al has 1 O at 1.73 Å and 2 N at 1.85 to 1.86 Å, and lies 0.25 Å from a site of Si, which in the perfect crystal has 4 neighbours at a mean 1.70 Å. A site of N, which in the perfect crystal has 3 neighbours at a mean 1.72 Å, is empty, with 1 Al at 1.49 Å and 2 Si at 1.65 to 1.70 Å from its middle. The largest moments, in μB, are 0.28 on Si, 0.26 on Si and 0.12 on Al.", "nearest_atoms_Å": ["Al 0.14 0.65 0.34", "Si -1.02 -1.77 0.50", "Si 0.25 -0.70 -1.99", "O 1.81 1.03 0.10", "N -0.81 2.07 -0.39", "N -0.15 0.67 2.17"]}, "Bader_charges_and_volumes_in_HSE06": "Al +2.45 e and 4.3 Å³", "elastic_dipole_eV": {"HSE06": [6.3, -1.8, 11.7, -6.5, -0.4, -3.1], "DD-r²SCAN": [6.7, -1.7, 12.2, -6.6, -0.5, -3.2], "r²SCAN": [6.4, -1.3, 11.9, -6.5, -0.4, -3.1]}, "relaxation_volume_Å3": {"HSE06": 5.3, "DD-r²SCAN": 5.4, "r²SCAN": 5.9}, "relaxation_volume_with_the_Fermi_level_at_the_conduction_band_Å3": {"HSE06": -4.0, "DD-r²SCAN": -4.7, "r²SCAN": -4.8}, "slopes_of_the_formation_energy": {"meV_per_%_of_biaxial_strain": {"(0 0 1)": {"HSE06": -11, "DD-r²SCAN": -18, "r²SCAN": -22}}, "meV_per_%_of_strain_under_uniaxial_stress": {"[1 0 0]": {"HSE06": -53, "DD-r²SCAN": -57, "r²SCAN": -53}}}}, {"charge": -2, "net_spin_μB": 0, "structure_in_HSE06": {"point_group_within_0.1_Å": "1", "in_words": "One Al has 1 O at 1.77 Å, 2 N at 1.92 to 1.98 Å and 2 Si at 2.51 to 2.54 Å, and lies 0.42 Å from a site of Si, which in the perfect crystal has 4 neighbours at a mean 1.70 Å. A site of N, which in the perfect crystal has 3 neighbours at a mean 1.72 Å, is empty, with 1 Al at 1.30 Å and 2 Si at 1.67 to 1.81 Å from its middle. The host's other largest moves are O by 0.55 Å and Si by 0.30 Å.", "nearest_atoms_Å": ["Al -0.15 -0.06 -0.63", "Si 1.07 -1.22 1.22", "O -1.79 -0.50 -1.15", "Si -0.45 1.65 1.22", "N 0.26 1.44 -1.77", "N 0.77 -1.40 -1.76", "O -1.97 2.33 1.39"]}, "Bader_charges_and_volumes_in_HSE06": "Al +2.44 e and 4.3 Å³", "elastic_dipole_eV": {"HSE06": [16.1, 13.3, -1.2, 0.4, -3.0, -3.8], "DD-r²SCAN": [17.2, 13.7, -1.2, 0.5, -3.1, -4.2], "r²SCAN": [16.2, 13.7, -0.6, 0.4, -3.0, -3.9]}, "relaxation_volume_Å3": {"HSE06": 10.2, "DD-r²SCAN": 10.6, "r²SCAN": 11.8}, "relaxation_volume_with_the_Fermi_level_at_the_conduction_band_Å3": {"HSE06": -8.3, "DD-r²SCAN": -9.6, "r²SCAN": -9.5}, "slopes_of_the_formation_energy": {"meV_per_%_of_biaxial_strain": {"(0 0 1)": {"HSE06": -297, "DD-r²SCAN": -312, "r²SCAN": -301}}, "meV_per_%_of_strain_under_uniaxial_stress": {"[1 0 0]": {"HSE06": -119, "DD-r²SCAN": -129, "r²SCAN": -121}}}}], "levels": [{"transition": "(0/-1)", "above_the_valence_band_eV": {"HSE06": 4.16, "DD-r²SCAN": 5.1, "r²SCAN": 3.47}, "growth_of_its_distance_from_the_valence_band_meV_per_GPa": {"HSE06": 35, "DD-r²SCAN": 36, "r²SCAN": 39}, "growth_of_its_distance_from_the_conduction_band_meV_per_GPa": {"HSE06": 23, "DD-r²SCAN": 27, "r²SCAN": 27}}, {"transition": "(-1/-2)", "notes": ["These charges' lowest forms are different centres, on unlike sites, along unlike axes or with their parts exchanged. So this level and its shifts hold only if the defect can move from one to the other."], "above_the_valence_band_eV": {"HSE06": 4.7, "DD-r²SCAN": 5.83, "r²SCAN": 4.15}, "growth_of_its_distance_from_the_valence_band_meV_per_GPa": {"HSE06": 31, "DD-r²SCAN": 32, "r²SCAN": 37}, "growth_of_its_distance_from_the_conduction_band_meV_per_GPa": {"HSE06": 27, "DD-r²SCAN": 31, "r²SCAN": 30}}], "agreement_of_the_methods": "Each of the defect's volumes and slopes has 3 methods. Of the 14 that aren't close to zero, they agree on every sign, and their range is a median 13% of the largest size. They agree on the order of the charges' volumes.", "series_in_HSE06": {"hydrostatic_pressure": {"volume_change_%": [-1.5, 0.0, 1.5], "pressure_GPa": [2.08, 0.0, -2.21], "band_gap_eV": [6.716, 6.587, 6.467], "charge_0": {"change_in_formation_energy_meV": [-10, 0, -3], "mean_distance_from_Al_to_its_1_nearest_O_Å": [1.669, 1.669, 1.67], "mean_distance_from_an_empty_site_of_N_to_its_neighbours_Å": [1.715, 1.737, 1.762]}, "charge_-1": {"change_in_formation_energy_meV": [70, 0, -73], "mean_distance_from_Al_to_its_1_nearest_O_Å": [1.73, 1.732, 1.734], "mean_distance_from_an_empty_site_of_N_to_its_neighbours_Å": [1.601, 1.614, 1.629]}, "charge_-2": {"change_in_formation_energy_meV": [141, 0, -141], "mean_distance_from_Al_to_its_1_nearest_O_Å": [1.767, 1.77, 1.775], "mean_distance_from_an_empty_site_of_N_to_its_neighbours_Å": [1.588, 1.596, 1.605]}, "(0/-1)_above_the_valence_band_eV": [4.239, 4.159, 4.089], "(-1/-2)_between_different_centres_above_the_valence_band_eV": [4.775, 4.704, 4.636]}, "biaxial_strain_on_(0 0 1)": {"strain_%": [-2.0, -1.0, 0.0, 1.0, 2.0], "stress_GPa": [-6.86, -3.59, 0.0, 3.87, 7.85], "volume_change_per_unit_strain": 1.71, "band_gap_eV": [6.892, 6.735, 6.587, 6.447, 6.306], "rise_of_the_valence_top_beyond_its_mean_slope_meV": [-27, -7, 0, -6, -22], "charge_0": {"change_in_formation_energy_meV": [24, 25, 0, -61, -159], "mean_distance_from_Al_to_its_1_nearest_O_Å": [1.671, 1.67, 1.669, 1.669, 1.672], "mean_distance_from_an_empty_site_of_N_to_its_neighbours_Å": [1.683, 1.705, 1.737, 1.782, 1.824]}, "charge_-1": {"change_in_formation_energy_meV": [-14, -1, 0, -32, -137], "mean_distance_from_Al_to_its_1_nearest_O_Å": [1.719, 1.725, 1.732, 1.735, 1.73], "mean_distance_from_an_empty_site_of_N_to_its_neighbours_Å": [1.593, 1.601, 1.614, 1.637, 1.678]}, "charge_-2": {"change_in_formation_energy_meV": [597, 299, 0, -304, -625], "mean_distance_from_Al_to_its_1_nearest_O_Å": [1.754, 1.761, 1.77, 1.781, 1.794], "mean_distance_from_an_empty_site_of_N_to_its_neighbours_Å": [1.579, 1.587, 1.596, 1.607, 1.619]}, "(0/-1)_above_the_valence_band_eV": [4.12, 4.133, 4.159, 4.188, 4.181], "(-1/-2)_between_different_centres_above_the_valence_band_eV": [5.316, 5.004, 4.704, 4.432, 4.217]}, "uniaxial_stress_along_[1 0 0]": {"strain_%": [-1.0, 0.0, 1.0], "stress_GPa": [-2.97, 0.0, 3.0], "volume_change_per_unit_strain": 0.53, "band_gap_eV": [6.659, 6.587, 6.501], "charge_0": {"change_in_formation_energy_meV": [24, 0, -33], "mean_distance_from_Al_to_its_1_nearest_O_Å": [1.666, 1.669, 1.672], "mean_distance_from_an_empty_site_of_N_to_its_neighbours_Å": [1.728, 1.737, 1.746]}, "charge_-1": {"change_in_formation_energy_meV": [43, 0, -62], "mean_distance_from_Al_to_its_1_nearest_O_Å": [1.726, 1.732, 1.738], "mean_distance_from_an_empty_site_of_N_to_its_neighbours_Å": [1.608, 1.614, 1.621]}, "charge_-2": {"change_in_formation_energy_meV": [109, 0, -128], "mean_distance_from_Al_to_its_1_nearest_O_Å": [1.762, 1.77, 1.779], "mean_distance_from_an_empty_site_of_N_to_its_neighbours_Å": [1.594, 1.596, 1.598]}, "(0/-1)_above_the_valence_band_eV": [4.177, 4.159, 4.129], "(-1/-2)_between_different_centres_above_the_valence_band_eV": [4.771, 4.704, 4.638]}}, "run_times": ["HSE06 relaxation and search for lower states of the perfect supercell, in the DFT code (160 atoms): 24 s on one H200.", "HSE06 relaxation and search for lower states, in the DFT code, 3 runs (159 atoms): 26 to 34 s each on one H100.", "HSE06 relaxations and searches for lower states under strain of the perfect supercell, in the DFT code, 3 runs (160 atoms): 44 to 80 s each on one H200.", "HSE06 relaxations and searches for lower states under strain, in the DFT code, 3 runs (159 atoms): 152 to 209 s each on one H100.", "DD-r²SCAN relaxation and search for lower states of the perfect supercell, in the DFT code (160 atoms): 47 s on one H200.", "DD-r²SCAN relaxation and search for lower states, in the DFT code, 3 runs (159 atoms): 35 to 46 s each on one H100.", "r²SCAN relaxation and search for lower states of the perfect supercell, in the DFT code (160 atoms): 101 s on 8 vCPUs (AMD EPYC).", "r²SCAN relaxation and search for lower states, in the DFT code, 3 runs (159 atoms): 138 to 238 s each on 8 vCPUs (AMD EPYC 9755)."]}